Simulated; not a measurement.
{"formula": "BaLa2Cu6", "space_group": "P6/mmm", "property": "plasma frequency and Fermi velocity", "method": {"name": "r²SCAN", "program": "The DFT code and BoltzTraP2 26.3.1", "known_error": "In our tests on 28 metals, its plasma frequencies missed the measured ones by 13% in the median and were mostly too high, most of all in the magnets Fe and FeSn, at 1.7 and 2.6 times the measured."}, "notes": ["BoltzTraP2 interpolated the bands from 1403 irreducible k-points. The sums over the Fermi surface are at 300 K, without spin–orbit coupling. The plasma frequency is Drude's, unscreened. All electrons are taken to have one mean free path λ, which isn't calculated. Correlations that make electrons heavier are left out."], "structure": {"cell": {"a": 7.505, "c": 4.012}, "sites": [["Ba", "1a", 0, 0, 0], ["La", "2c", "1/3", "2/3", 0], ["Cu", "6k", 0.339, 0, 0.5]], "relaxed_in": "r²SCAN", "starting_structure": "a guess, made by putting other elements into a known structure and scaling its cell"}, "values": {"plasma_frequency_eV": 4.55, "rms_fermi_velocity_1e5_m_per_s": 5.49, "resistivity_times_mean_free_path_1e-16_ohm_m2": 13.7, "lowest_plasma_frequency_eV": 3.59, "highest_plasma_frequency_eV": 4.96, "resistivity_times_mean_free_path_along_best_axis_1e-16_ohm_m2": 12.0, "resistivity_times_mean_free_path_along_worst_axis_1e-16_ohm_m2": 19.0}, "ground_state": {"method": "r²SCAN", "program": "dft", "energy_above_hull_meV_per_atom": 54, "magnetic_order": "none"}, "notes_on_the_results": {"notes": ["The plasma frequency is 4.96 eV in the ab plane and 3.59 along c, with a root mean square of 4.55. On their own k-mesh, these sums have 0.57 states per eV and atom at the Fermi level.", "The resistivity times λ is 12.0 × 10⁻¹⁶ Ω m² in the ab plane and 19.0 along c, with a harmonic mean of 13.7."]}, "run_times": {"this_property": ["r²SCAN single point with band energies, 2 runs (9 atoms, 270 k-points): 20 s (bands at 49 k-points) and 31 s (bands at 108 k-points) on 4 vCPUs (Intel Xeon).", "r²SCAN single point with band energies, 8 runs (9 atoms, 270 k-points): from 12 s to 22 s (both of those: bands at 320 k-points) on 16 vCPUs, summing to 2.4 min.", "BoltzTraP2, band interpolation and Boltzmann transport, 5 runs (9 atoms, 7 bands): from 5 s (49 irreducible k-points) to 19 s (1,403 irreducible k-points) on 4 vCPUs (Intel Xeon), summing to 41 s.", "Together these used 44 vCPU-minutes."]}}